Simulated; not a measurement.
{"property": "cleavage", "host": "NaCl", "host_structure": "rock-salt", "plane": "(2 1 1)", "series": ["The cleavage of rock-salt NaCl", "The cleavage of rock-salt crystals on (2 1 1)"], "definition": "The work of separation is the energy to part the crystal at a cut, per unit area, and so is the sum of the two new faces' energies. The rigid one moves the two sides apart with no atom relaxed, and the traction is its slope with the opening. The cut is the one with the lowest relaxed work that was found in the plane's own cell, and the lowest work also counts any wider cell that was searched. Griffith's toughness is the stress intensity at which a sharp mode-I crack on this plane releases the lowest work, by anisotropic elasticity in plane strain. It is given as a range over the directions of the crack's front. It leaves out lattice trapping and plastic flow, so a ductile metal's real toughness is far higher. The z axis is the plane's normal, so a slab's upper face is (2 1 1).", "method": "r²SCAN in VASP 6.6.1 (a patched build), on 28 atoms that are 16.0 Å thick, in a cell of 3.96 × 9.69 Å, with about 12.5 Å of vacuum once they're apart. The learned potential PET-MAD ranked 2 cuts of the plane's own cell, and searched the lowest for other forms, in 36 relaxations from shakes and bursts of heat. It searched 3 doubled cells likewise, for reconstructions and stepped cuts, in 3092 more. r²SCAN then relaxed the starts that are listed, and every value and structure here is DFT's. No atom was added or removed, and a reconstruction of a longer period would be missed. Proposed forms in which a layer peels off were left out, since in a metastable crystal they begin another phase. So were clean faces on which the search's heat or hard shakes had put an atom on another element's site, or sunk one metal below another, which takes diffusion. The slab's middle, with 8 of its atoms, was held as in the crystal. The rest was relaxed on 6 k-points, and the energy is on 12 k-points, with Gaussian smearing of 0.07 eV and, where its faces differ, a dipole correction. A relaxation had that only if the slab has a gap and its two vacuum levels differ by over 1 eV. The closed cell has the same points in the plane, and its cut was opened by lengthening its third vector. All values are from plane waves to 600 eV and the PAW datasets Na_pv and Cl_h. Stresses were corrected for the basis's Pulay stress. Moments, parallel on each face, were tried on the atoms that lose bonds, in the rigid cut and in any low slab with a gap under 0.6 eV. A magnetic state is given if it's over 4 meV lower, so where moments are just setting in, a traction can be too high by a few per cent of the peak. PBEsol and r²SCAN+rVV10 repeated the key energies, and the traction at r²SCAN's peak, as single points on its structures, strained to their own lattices, but for r²SCAN+rVV10, which is on r²SCAN's. HSE06 repeated the relaxed work on the unstrained structures and 6 k-points, with r²SCAN's change to the finer mesh added. The other functionals had the starting moments of r²SCAN's magnetic states, and tried no others. Bader's charges are from critic2. Neighbours are listed out to 3.41 Å, or to 1.22 times the nearest one's distance if that is more, and gaps are those on the k-mesh. There is no spin–orbit coupling, zero-point motion or temperature.", "known_errors": "On the cases calculated so far, the main method missed its check against published measurements, most of them taken from abstracts or at second hand: Griffith's toughness was off by 31% (0.18 MPa√m) at the median of 37 measured planes of brittle crystals, and too low in 25, and the order was right in 92% of the pairs whose measurements differ by over 30%. The plane of lowest toughness was one that is seen to cleave most readily in 36 of 47 crystals. In a sample of planes, a finer k-mesh or a thicker slab moved the work by under 1%, but by 3% where a face reconstructs deeply. Single points in a second code, our DFT code, on the same structures gave most works within 2%, and all within about 4%. With dispersion a slab still attracts its images: twice the vacuum raised such functionals' works by up to 0.013 J/m², which is 3% of a layered crystal's. A harder search of the wider cells was then added wherever a wider form competes, except in metallic elements, but such a plane may have a still lower one. The traction is that of the cut of the lowest rigid work, and on the learned potential another cut's peak is over 10% lower in 4% of planes.", "doubts": ["Some of these results are doubtful; see the notes after them."], "rigid_work_of_separation_J_per_m2": {"r2SCAN": 1.536, "PBEsol": 1.41, "r2SCAN+rVV10": 1.693}, "relaxed_work_of_separation_J_per_m2": {"r2SCAN": 1.084, "PBEsol": 0.935, "r2SCAN+rVV10": 1.265, "HSE06": 0.905}, "relaxed_work_of_separation_in_a_wider_cell_J_per_m2": {"r2SCAN": 0.914, "PBEsol": 0.786, "r2SCAN+rVV10": 1.087, "HSE06": 0.754}, "agreement_on_the_lowest_work": "The methods span 0.333 J/m², or 38% of their mean size.", "peak_traction_GPa": {"r2SCAN": 6.2, "PBEsol": 5.62, "r2SCAN+rVV10": 6.67}, "agreement_on_the_traction": "The methods span 1.05 GPa, or 17% of their mean size.", "opening_at_the_peak_r2SCAN_ang": 0.8, "Griffith_toughness_r2SCAN_MPa_sqrt_m": [0.203, 0.207], "stiffness_along_the_normal_r2SCAN_GPa": 51, "cut": {"bonds_broken_in_the_cell": "8 Na–Cl of 2.80 Å", "outermost_atoms": "1 Na + 1 Cl on both faces", "gap_between_its_atomic_planes_ang": 1.14, "bonds_broken_per_nm2": 20.8, "rigid_work_per_broken_bond_r2SCAN_eV": 0.46}, "perfect_crystal_r2SCAN": {"space_group": "Fm-3m (225)", "conventional_cell_to_which_the_indices_refer": {"a_ang": 5.597}, "gap_eV": 6.02, "atoms": [{"element": "Na", "neighbours_ang": "6 Cl at 2.799", "bader_charge_e": 0.88}, {"element": "Cl", "neighbours_ang": "6 Na at 2.799", "bader_charge_e": -0.88}]}, "rigid_opening_r2SCAN": {"columns": ["opening_ang", "energy_J_per_m2", "traction_GPa", "gap_eV"], "rows": ["0 | 0.0 | -0.05 | 6.02", "0.15 | 0.023 | 2.48 | 5.95", "0.3 | 0.075 | 4.34 | 5.83", "0.45 | 0.148 | 5.29 | 5.66", "0.6 | 0.232 | 5.88 | 5.48", "0.8 | 0.354 | 6.2 | 5.22", "0.85 | 0.386 | 6.16 | 5.15", "1.05 | 0.511 | 6.07 | 4.88", "1.4 | 0.715 | 5.46 | 4.44", "1.9 | 0.955 | 4.11 | 3.88", "2.6 | 1.188 | 2.52 | 3.33", "3.6 | 1.369 | 1.17 | 2.93", "apart | 1.536 | – | 2.58"]}, "starts_on_the_coarser_mesh_r2SCAN": [{"start": "the rigid cut", "work_J_per_m2": 1.17}, {"start": "the potential's lowest", "work_J_per_m2": 1.08, "ended": "as the one given"}, {"start": "a shake of the best", "work_J_per_m2": 1.08}, {"start": "the potential's lowest", "cells": 2, "cut": "another, which is stepped", "work_J_per_m2": 0.91, "ended": "as the one given"}, {"start": "the potential's lowest", "cells": 2, "work_J_per_m2": 0.95}, {"start": "a shake of the best", "cells": 2, "cut": "another, which is stepped", "work_J_per_m2": 0.91}], "relaxed_slab_r2SCAN": {"slab_gap_eV": 4.47, "ionisation_energy_of_the_highest_filled_level_which_may_be_a_surface_state_eV": 7.0, "outermost_atoms_of_either_face": [{"element": "Cl", "depth_ang": 0.0, "moved_outwards_ang": 0.76, "moved_sideways_ang": 2.26, "neighbours_ang": "1 Na at 2.604, 2 Na at 2.648", "bader_charge_e": -0.87}, {"element": "Na", "depth_ang": 0.85, "moved_outwards_ang": -0.08, "moved_sideways_ang": 0.13, "neighbours_ang": "1 Cl at 2.604, 2 Cl at 2.747, 1 Cl at 2.776", "bader_charge_e": 0.88}, {"element": "Na", "depth_ang": 1.71, "moved_outwards_ang": 0.19, "moved_sideways_ang": 0.24, "neighbours_ang": "2 Cl at 2.648, 2 Cl at 2.911, 1 Cl at 2.928", "bader_charge_e": 0.88}, {"element": "Cl", "depth_ang": 1.82, "moved_outwards_ang": 0.09, "moved_sideways_ang": 0.1, "neighbours_ang": "2 Na at 2.747, 2 Na at 2.788, 1 Na at 2.851", "bader_charge_e": -0.88}], "structure": {"cell_ang": [[3.958, 0.0, 0.0], [0.0, 9.695, 0.0], [0.0, 0.0, 27.4]], "atoms_ang": ["Na 3.958 -6.592 6.334", "Cl -3.957 10.336 5.486", "Na 5.937 -9.454 7.198", "Cl -1.979 4.744 7.302", "Na 7.916 -13.075 8.481", "Cl 0.000 1.718 8.739", "Na 9.895 -16.120 9.742", "Cl 1.979 -1.645 9.439", "Na 11.874 -19.417 10.775", "Cl 3.958 -4.788 10.844", "Na 13.853 -22.620 11.963", "Cl 5.937 -8.078 11.963", "Na 15.832 -25.852 13.106", "Cl 7.916 -11.310 13.106", "Na 17.811 -29.083 14.248", "Cl 9.895 -14.541 14.248", "Na 19.790 -32.315 15.391", "Cl 11.874 -17.773 15.391", "Na 21.769 -35.519 16.579", "Cl 13.853 -21.063 16.509", "Na 23.747 -38.815 17.612", "Cl 15.832 -24.206 17.915", "Na 25.726 -41.860 18.873", "Cl 17.811 -27.569 18.615", "Na 27.705 -45.481 20.156", "Cl 19.790 -30.595 20.052", "Na 29.684 -48.344 21.020", "Cl 21.769 -36.187 21.868"]}}, "slab_in_the_wider_cell_r2SCAN": {"cell": "7.92 × 9.69 Å", "sort": "a stepped cut, which shares the atoms otherwise between the sides", "slab_gap_eV": 5.25, "ionisation_energy_of_the_highest_filled_level_which_may_be_a_surface_state_eV": 7.22, "outermost_atoms_of_either_face": [{"element": "Cl", "depth_ang": 0.0, "neighbours_ang": "2 Na at 2.648, 1 Na at 2.721", "bader_charge_e": -0.88}, {"element": "Na", "depth_ang": 0.83, "neighbours_ang": "2 Cl at 2.682, 1 Cl at 2.721, 1 Cl at 2.854", "bader_charge_e": 0.89}, {"element": "Cl", "depth_ang": 1.82, "neighbours_ang": "3 Na at 2.681, 1 Na at 2.740", "bader_charge_e": -0.87}, {"element": "Na", "depth_ang": 1.9, "neighbours_ang": "1 Cl at 2.648, 2 Cl at 2.686, 1 Cl at 2.775", "bader_charge_e": 0.88}], "structure": {"cell_ang": [[7.916, 0.0, 0.0], [0.0, 9.695, 0.0], [0.0, 0.0, 28.5]], "atoms_ang": ["Na 3.959 -6.431 6.417", "Cl -3.957 10.369 5.584", "Na 10.071 -9.389 7.488", "Cl 2.039 4.855 7.406", "Na 5.762 -9.389 7.488", "Cl -2.037 4.855 7.406", "Na 11.874 -13.083 8.578", "Cl 3.959 1.767 8.847", "Na 7.916 -13.149 8.463", "Cl 0.001 1.542 8.496", "Na 13.921 -16.080 9.665", "Cl 5.927 -1.606 9.494", "Na 9.828 -16.080 9.665", "Cl 1.990 -1.606 9.494", "Na 15.832 -19.398 10.786", "Cl 7.916 -4.808 10.855", "Na 11.874 -19.391 10.867", "Cl 3.959 -4.809 10.896", "Na 17.812 -22.597 11.949", "Cl 9.870 -8.090 11.978", "Na 13.852 -22.597 11.949", "Cl 5.963 -8.090 11.978", "Na 19.790 -25.852 13.106", "Cl 11.874 -11.310 13.106", "Na 15.832 -25.852 13.106", "Cl 7.916 -11.310 13.106", "Na 21.769 -29.084 14.248", "Cl 13.853 -14.542 14.248", "Na 17.811 -29.084 14.248", "Cl 9.895 -14.542 14.248", "Na 23.748 -32.315 15.391", "Cl 15.832 -17.773 15.391", "Na 19.790 -32.315 15.391", "Cl 11.874 -17.773 15.391", "Na 25.728 -35.570 16.547", "Cl 17.785 -20.994 16.518", "Na 21.768 -35.570 16.547", "Cl 13.879 -20.994 16.518", "Na 27.706 -38.777 17.629", "Cl 19.790 -24.275 17.600", "Na 23.748 -38.769 17.710", "Cl 15.832 -24.276 17.641", "Na 29.752 -42.088 18.831", "Cl 21.758 -27.478 19.003", "Na 25.659 -42.088 18.831", "Cl 17.822 -27.478 19.003", "Na 31.663 -45.019 20.033", "Cl 23.748 -30.625 20.000", "Na 27.706 -45.085 19.918", "Cl 19.790 -30.851 19.649", "Na 33.818 -48.778 21.009", "Cl 25.786 -33.938 21.090", "Na 29.509 -48.778 21.009", "Cl 21.710 -33.938 21.090", "Na 35.621 -51.737 22.080", "Cl 27.706 -39.452 22.912"]}}, "notes_on_the_results": {"doubts": ["The narrow slab's relaxation reaches its held middle, whose bonds changed by up to 6.5% and whose forces reach 0.1 eV/Å. So a thicker slab may give a lower work."]}, "run_times": ["r²SCAN relaxation of the crystal, in VASP (2 atoms): 82 s on 16 vCPUs (AMD EPYC).", "a search of cuts and their faces on the learned potential PET-MAD (28 atoms): 94 s on 16 vCPUs (Intel Xeon).", "r²SCAN relaxation of a slab, in VASP, 2 runs (28 atoms): 627 to 1,279 s each on 16 vCPUs (AMD EPYC).", "r²SCAN relaxation of a slab, from a shake, in VASP (28 atoms): 1,075 s on 16 vCPUs (Intel Xeon).", "r²SCAN single point of the closed cell, in VASP, 2 runs (28 atoms): 90 to 219 s each on 16 vCPUs (AMD EPYC, Intel Xeon).", "r²SCAN single point of a slab, in VASP, 3 runs (28 atoms): 177 to 1,090 s each on 16 vCPUs (AMD EPYC).", "r²SCAN single point of a partly opened cut, in VASP, 11 runs (28 atoms): 130 to 231 s each on 16 vCPUs (AMD EPYC, Intel Xeon).", "PBEsol relaxation of the crystal, in VASP (2 atoms): 8 s on 16 vCPUs (AMD EPYC).", "PBEsol single point of the closed cell, in VASP (28 atoms): 58 s on 16 vCPUs (AMD EPYC).", "PBEsol single point of a slab, in VASP, 2 runs (28 atoms): 138 to 185 s each on 16 vCPUs (AMD EPYC).", "PBEsol single point of a partly opened cut, in VASP (28 atoms): 64 s on 16 vCPUs (Intel Xeon).", "r²SCAN+rVV10 single point of the closed cell, in VASP (28 atoms): 125 s on 16 vCPUs (Intel Xeon).", "r²SCAN+rVV10 single point of a slab, in VASP, 2 runs (28 atoms): 245 to 474 s each on 16 vCPUs (AMD EPYC).", "r²SCAN+rVV10 single point of a partly opened cut, in VASP (28 atoms): 222 s on 16 vCPUs (AMD EPYC).", "HSE06 single point of the closed cell, in VASP (28 atoms): 638 s on 32 vCPUs (AMD EPYC).", "HSE06 single point of a slab, in VASP, 3 runs (28 to 56 atoms): 1,465 to 3,870 s each on 32 vCPUs (AMD EPYC).", "a search of faces in a wider cell on the learned potential PET-MAD, 6 runs (56 atoms): 979 to 3,741 s each on 16 vCPUs (AMD EPYC, Intel Xeon).", "r²SCAN relaxation of a slab, in VASP, 3 runs (56 atoms): 640 to 3,076 s each on 32 vCPUs (AMD EPYC).", "r²SCAN relaxation of a slab, from a shake, in VASP (56 atoms): 5,685 s on 32 vCPUs (AMD EPYC).", "r²SCAN single point of a slab, in VASP, 4 runs (56 atoms): 476 to 982 s each on 32 vCPUs (AMD EPYC, Intel Xeon).", "PBEsol single point of a slab, in VASP, 2 runs (56 atoms): 394 to 909 s each on 32 vCPUs (AMD EPYC).", "r²SCAN+rVV10 single point of a slab, in VASP, 2 runs (56 atoms): 1,075 to 1,161 s each on 32 vCPUs (AMD EPYC).", "r²SCAN phonons and stiffness of the unstrained crystal, in VASP (32 atoms): 455 s on 32 vCPUs (Intel Xeon)."]}